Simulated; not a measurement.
{"step": "CH3C(CH)C(CH2)CH3* + O* → CH3C(C)C(CH2)CH3* + OH*", "face": "Ru(0001)", "method": "r²SCAN+rVV10 single points in two plane-wave PAW programs, our DFT code and VASP 6.6.1 (at 600 eV, mostly on its GW or hard potentials, with real-space projectors and from a rough start in RPBE), on a saddle and the minima on its two sides, as rev-vdW-DF2 made them from a learned potential's path. They share the slab of 64 atoms, the k-mesh and the smearing. Both values are without spin, so that they can be compared. rev-vdW-DF2 found no moment at the saddle, though r²SCAN may have a lower, magnetic state. The minima needn't be the lowest states of the reactants and products, and a star marks what is adsorbed. This tests the programs, and says nothing of the functional's own error.", "bonded": {"before": "C to 3 Ru (×2); C to 1 Ru (×2); H to 1 Ru; O to 3 Ru", "top": "C to 3 Ru; H to 1 Ru (×2); C to 1 Ru (×2); C to 2 Ru; O to 3 Ru", "after": "C to 3 Ru; C to 1 Ru (×2); C to 2 Ru; H to 1 Ru; O to 2 Ru"}, "top_above_the_minimum_before_it_eV": {"our DFT code": 1.275, "VASP": 1.27, "difference": "0.005 eV, 0.4% of their mean size"}, "top_above_the_minimum_after_it_eV": {"our DFT code": 0.993, "VASP": 0.987, "difference": "0.006 eV, 0.6% of their mean size"}, "run_times": ["r²SCAN+rVV10 single point on a slab in our DFT code, with a search for lower electronic states, 3 runs (80 atoms): 137 to 151 s each on 16 vCPUs (AMD EPYC)."]}